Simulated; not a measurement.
{"subject": "Diffusion of W along the Σ11 (113)[1-10] symmetric tilt boundary of Rh (fcc)", "series": ["Solutes and the host's own atoms diffusing along the Σ11 (113)[1-10] symmetric tilt boundary of Rh (fcc), in which the moving element changes", "Diffusion of W along grain boundaries of Rh (fcc), in which the boundary changes", "Diffusion of W along the Σ11 (113)[1-10] symmetric tilt boundary of metals, in which the host changes"], "method": "Plane-wave PAW r²SCAN, at a cutoff of 450 eV, with no spin–orbit coupling, zero-point energy, tunnelling or entropy. The periodic cell has 168 sites and one defect, 8.9 Å from its images. Its size is fixed, as are the atoms at its second boundary, 13.9 Å away. The perfect crystal's cell has 108 sites, and meshes that are about as dense. A learned potential proposed the defect's forms and the hops between them, some of several atoms at once, within about 4.5 Å of the boundary. An optimiser of ours then relaxed on r²SCAN's forces the forms that might be lowest, and the forms and saddles of the lowest routes, aiming at 0.03 eV/Å, on 5 k-points and with a Gaussian smearing of 0.25 eV. Those runs had no spin. It passed by those of the host's hops that the potential, corrected by the case's DFT results, put about 0.3 eV or more under their route's top. Hops in which atoms pass from site to site in a ring round the cell were left out. Each relaxed hop was traced from end to end, in steps that move no atom by more than about 1 Å, so a short one may have no points but its ends and its top. No frequencies were calculated. Each energy is a single point on 24 k-points, with a search for lower electronic states, extrapolated from a smearing of 0.15 eV. There the program solves a few k-points and interpolates to the rest, and the search's trials take a coarser mesh. The other methods are such single points on r²SCAN's deciding structures, on 24 k-points, scaled to their own volume of Rh: PBEsol (360 eV, lengths × 0.9943) and RPBE (360 eV, lengths × 1.0142). Lengths, charges and moments are r²SCAN's. A route is a chain of hops that carries W on without end, at least partly along the named direction, and its migration barrier is its highest point over that defect's lowest form. A guest and its vacancy or extra atom travel together, within about half the cell's width, so routes on which they part are left out. Each activation energy counts from the lowest state in its own cell, so where the boundary binds the mover it can have a higher one than the crystal and still carry more. An activation energy adds the cost of forming that defect from the lowest state of W in the same cell, with the host's atoms taken from or given to the perfect crystal.", "known_errors": "In random cases without a gap, a second search, twice as hard and on another potential, changed the easiest direction's value by 0.03 eV on average (2% of the mean value), and by over 0.1 eV in 4 of 32, and the other direction's by 0.02 eV on average (1% of the mean value), and by over 0.1 eV in 3 of 32. In tests, mostly of metals' grain boundaries, a new search in a cell of about twice the area changed the easiest direction's value by 0.15 eV on average (8% of the mean value), and by over 0.1 eV in 7 of 12, and the other direction's by 0.13 eV on average (6% of the mean value), and by over 0.1 eV in 3 of 11. One ordered boundary or interface at 0 K isn't a real one, which is more disordered and has many routes.", "lab_check": "This sort missed its lab check, of activation energies in metals. Differences between guests in one metal were off by 0.41 eV, or 148% of their measured size. Differences between metals' self-diffusion were off by 0.50 eV, or 54% of their measured size. Most guests' measurements are of the triple product, which includes segregation, and were compared with the route's top over the guest in the perfect crystal. The median of three of our higher-energy boundaries stood for a polycrystal. Each was taken in its easiest direction, though a real polycrystal needs the harder ones too.", "clean_boundary": {"method": "r²SCAN", "crystal": "fcc", "sigma": 11, "disorientation_deg": 50.48, "energy_J_m2": 0.515, "excess_volume_A": 0.12, "work_of_separation_J_m2": 4.86, "roomiest_hole_radius_A": 2.05, "roomiest_hole_radius_in_the_bulk_A": 1.9, "repeat_in_coincidence_cells": 1, "found_by": "A search of 3,020 trials on interatomic potentials, ranked by the learned PET-MAD, varied the grains' slide, the boundary's number of atoms and its repeat, at the crystal's composition. r²SCAN relaxed the lowest candidates, and this is the lowest of those that ended soundly, or the simplest that ties with it."}, "in_the_perfect_crystal": [{"defect": "W on a site", "searched": {"PET-MAD": {"starts": 5, "forms": 1}, "r²SCAN": {"forms": 1}}, "forms": [{"form": "A", "W": {"neighbours_A": {"Rh": [2.67, 2.67, 2.67, 2.67, 2.67, 2.67, 2.67, 2.67, 2.67, 2.67, 2.67, 2.67]}, "next_atom_beyond_those_A": 3.8, "Voronoi_volume_A3": 13.5, "from_the_nearest_Rh_site_A": 0.0, "Bader_charge_e": 1.19}, "over_the_lowest_form_eV": {"r²SCAN": 0.0}}], "lowest_form_over_the_lowest_state_of_W_here_eV": {"r²SCAN": 0.0, "PBEsol": 0.0, "RPBE": 0.0}}, {"defect": "W in place of Rh, with one Rh vacancy", "searched": {"PET-MAD": {"starts": 20, "forms": 6, "paths": 12}, "r²SCAN": {"forms": 3, "paths": 1}}, "forms": [{"form": "A", "W": {"neighbours_A": {"Rh": [2.65, 2.65, 2.65, 2.65, 2.67, 2.67, 2.68, 2.69, 2.69, 2.69, 2.69, 2.72]}, "next_atom_beyond_those_A": 3.78, "Voronoi_volume_A3": 13.5, "from_the_nearest_Rh_site_A": 0.04, "Bader_charge_e": 1.2}, "emptiest_Rh_site_before_it_was_emptied": {"neighbours_A": {"Rh": [2.69, 2.69, 2.69, 2.69, 2.69, 2.69, 2.69, 2.69, 2.69, 2.69, 2.69, 2.69]}, "next_atom_beyond_those_A": 3.8, "Voronoi_volume_A3": 13.7}, "nearest_atom_to_that_site_now_A": 2.64, "W_to_that_A": 5.33, "over_the_lowest_form_eV": {"r²SCAN": 0.0}}, {"form": "B", "W": {"neighbours_A": {"Rh": [2.67, 2.67, 2.67, 2.67, 2.67, 2.67, 2.67, 2.67, 2.67, 2.67, 2.67, 2.67]}, "next_atom_beyond_those_A": 3.8, "Voronoi_volume_A3": 13.5, "from_the_nearest_Rh_site_A": 0.0, "Bader_charge_e": 1.19}, "emptiest_Rh_site_before_it_was_emptied": {"neighbours_A": {"Rh": [2.69, 2.69, 2.69, 2.69, 2.69, 2.69, 2.69, 2.69, 2.69, 2.69, 2.69, 2.69]}, "next_atom_beyond_those_A": 3.8, "Voronoi_volume_A3": 13.7}, "nearest_atom_to_that_site_now_A": 2.63, "W_to_that_A": 7.11, "over_the_lowest_form_eV": {"r²SCAN": 0.05}}, {"form": "C", "W": {"neighbours_A": {"Rh": [2.62, 2.62, 2.62, 2.62, 2.67, 2.67, 2.67, 2.69, 2.69, 2.69, 2.69]}, "next_atom_beyond_those_A": 3.75, "Voronoi_volume_A3": 14.3, "from_the_nearest_Rh_site_A": 0.04, "Bader_charge_e": 1.18}, "emptiest_Rh_site_before_it_was_emptied": {"neighbours_A": {"Rh": [2.69, 2.69, 2.69, 2.69, 2.69, 2.69, 2.69, 2.69, 2.69, 2.69, 2.69, 2.69]}, "next_atom_beyond_those_A": 3.8, "Voronoi_volume_A3": 13.7}, "nearest_atom_to_that_site_now_A": 2.62, "W_to_that_A": 2.65, "over_the_lowest_form_eV": {"r²SCAN": 0.16}}], "lowest_form_over_the_lowest_state_of_W_here_eV": {"r²SCAN": 1.73, "PBEsol": 1.96, "RPBE": 1.62}, "main_hops": [{"hop": 1, "between_forms": ["C", "C"], "atoms_that_move_A": [["W", 2.61]], "W_at_the_top": {"neighbours_A": {"Rh": [2.43, 2.43, 2.43, 2.43, 2.89, 2.89, 2.91, 2.91]}, "next_atom_beyond_those_A": 3.53, "Voronoi_volume_A3": 16.9, "Bader_charge_e": 1.17}, "top_over_its_two_ends_eV": {"r²SCAN": [2.28, 2.28]}, "top_over_the_lowest_form_eV": {"r²SCAN": 2.44}}], "lowest_route_in_any_direction": {"hops_in_a_repeat": 4, "repeat_A": 2.69, "highest_hop": 1, "migration_barrier_eV": {"r²SCAN": 2.44, "PBEsol": 2.48, "RPBE": 2.28}}}, {"defect": "W as an interstitial, or on a site beside an interstitial Rh atom", "not_calculated": "The learned potential put this defect's forms, and any routes that it found, over 1 eV above another's."}], "at_the_boundary": [{"defect": "W on a site", "searched": {"PET-MAD": {"starts": 20, "forms": 4}, "r²SCAN": {"forms": 4}}, "forms": [{"form": "A", "W": {"height_A": 2.3, "neighbours_A": {"Rh": [2.62, 2.62, 2.62, 2.67, 2.67, 2.68, 2.68, 2.7, 2.7, 2.71, 2.71, 2.71]}, "next_atom_beyond_those_A": 3.77, "Voronoi_volume_A3": 13.5, "from_the_nearest_Rh_site_A": 0.03, "Bader_charge_e": 1.18}, "over_the_lowest_form_eV": {"r²SCAN": 0.0}}, {"form": "B", "W": {"height_A": 3.49, "neighbours_A": {"Rh": [2.64, 2.64, 2.67, 2.67, 2.67, 2.67, 2.67, 2.67, 2.68, 2.68, 2.68, 2.68]}, "next_atom_beyond_those_A": 3.8, "Voronoi_volume_A3": 13.4, "from_the_nearest_Rh_site_A": 0.02, "Bader_charge_e": 1.18}, "over_the_lowest_form_eV": {"r²SCAN": 0.04}}], "lowest_form_over_the_lowest_state_of_W_here_eV": {"r²SCAN": 0.0, "PBEsol": 0.0, "RPBE": 0.0}}, {"defect": "W in place of Rh, with one Rh vacancy", "searched": {"PET-MAD": {"starts": 103, "forms": 72, "paths": 110}, "r²SCAN": {"forms": 14, "paths": 5}}, "forms": [{"form": "A", "W": {"height_A": 1.26, "neighbours_A": {"Rh": [2.49, 2.61, 2.61, 2.63, 2.63, 2.66, 2.68, 2.71, 2.72, 2.72, 2.76]}, "next_atom_beyond_those_A": 3.67, "Voronoi_volume_A3": 13.9, "from_the_nearest_Rh_site_A": 0.04, "Bader_charge_e": 1.2}, "emptiest_Rh_site_before_it_was_emptied": {"height_A": 1.27, "neighbours_A": {"Rh": [2.53, 2.65, 2.65, 2.65, 2.65, 2.66, 2.69, 2.69, 2.74, 2.74, 2.74]}, "next_atom_beyond_those_A": 3.69, "Voronoi_volume_A3": 14.1}, "nearest_atom_to_that_site_now_A": 2.4, "W_to_that_A": 5.34, "over_the_lowest_form_eV": {"r²SCAN": 0.0}}, {"form": "B", "W": {"height_A": 3.46, "neighbours_A": {"Rh": [2.62, 2.63, 2.65, 2.65, 2.66, 2.68, 2.68, 2.69, 2.69, 2.7, 2.7, 2.71]}, "next_atom_beyond_those_A": 3.77, "Voronoi_volume_A3": 13.5, "from_the_nearest_Rh_site_A": 0.05, "Bader_charge_e": 1.19}, "emptiest_Rh_site_before_it_was_emptied": {"height_A": 1.27, "neighbours_A": {"Rh": [2.53, 2.65, 2.65, 2.65, 2.65, 2.66, 2.69, 2.69, 2.74, 2.74, 2.74]}, "next_atom_beyond_those_A": 3.69, "Voronoi_volume_A3": 14.1}, "nearest_atom_to_that_site_now_A": 2.39, "W_to_that_A": 5.31, "over_the_lowest_form_eV": {"r²SCAN": 0.01}}, {"form": "C", "W": {"height_A": 1.24, "neighbours_A": {"Rh": [2.49, 2.61, 2.63, 2.64, 2.64, 2.64, 2.65, 2.68, 2.72, 2.73, 2.73]}, "next_atom_beyond_those_A": 3.68, "Voronoi_volume_A3": 13.7, "from_the_nearest_Rh_site_A": 0.03, "Bader_charge_e": 1.18}, "emptiest_Rh_site_before_it_was_emptied": {"height_A": 1.27, "neighbours_A": {"Rh": [2.53, 2.65, 2.65, 2.65, 2.65, 2.66, 2.69, 2.69, 2.74, 2.74, 2.74]}, "next_atom_beyond_those_A": 3.69, "Voronoi_volume_A3": 14.1}, "nearest_atom_to_that_site_now_A": 2.38, "W_to_that_A": 3.67, "over_the_lowest_form_eV": {"r²SCAN": 0.04}}, {"form": "D", "W": {"height_A": 1.27, "neighbours_A": {"Rh": [2.49, 2.57, 2.58, 2.62, 2.62, 2.63, 2.67, 2.7, 2.73, 2.76]}, "next_atom_beyond_those_A": 3.59, "Voronoi_volume_A3": 14.7, "from_the_nearest_Rh_site_A": 0.02, "Bader_charge_e": 1.19}, "emptiest_Rh_site_before_it_was_emptied": {"height_A": 1.27, "neighbours_A": {"Rh": [2.53, 2.65, 2.65, 2.65, 2.65, 2.66, 2.69, 2.69, 2.74, 2.74, 2.74]}, "next_atom_beyond_those_A": 3.69, "Voronoi_volume_A3": 14.1}, "nearest_atom_to_that_site_now_A": 2.39, "W_to_that_A": 2.67, "over_the_lowest_form_eV": {"r²SCAN": 0.14}}, {"form": "E", "W": {"height_A": 2.3, "neighbours_A": {"Rh": [2.58, 2.61, 2.64, 2.66, 2.67, 2.69, 2.69, 2.69, 2.69, 2.71, 2.71]}, "next_atom_beyond_those_A": 3.76, "Voronoi_volume_A3": 14.4, "from_the_nearest_Rh_site_A": 0.03, "Bader_charge_e": 1.16}, "emptiest_Rh_site_before_it_was_emptied": {"height_A": 1.27, "neighbours_A": {"Rh": [2.53, 2.65, 2.65, 2.65, 2.65, 2.66, 2.69, 2.69, 2.74, 2.74, 2.74]}, "next_atom_beyond_those_A": 3.69, "Voronoi_volume_A3": 14.1}, "nearest_atom_to_that_site_now_A": 2.4, "W_to_that_A": 2.62, "over_the_lowest_form_eV": {"r²SCAN": 0.19}}, {"form": "F", "W": {"height_A": 1.27, "neighbours_A": {"Rh": [2.5, 2.57, 2.59, 2.59, 2.63, 2.65, 2.67, 2.71, 2.75, 2.77]}, "next_atom_beyond_those_A": 3.66, "Voronoi_volume_A3": 14.7, "from_the_nearest_Rh_site_A": 0.06, "Bader_charge_e": 1.18}, "emptiest_Rh_site_before_it_was_emptied": {"height_A": 2.33, "neighbours_A": {"Rh": [2.65, 2.65, 2.66, 2.69, 2.69, 2.7, 2.7, 2.7, 2.71, 2.71, 2.72, 2.72]}, "next_atom_beyond_those_A": 3.78, "Voronoi_volume_A3": 13.8}, "nearest_atom_to_that_site_now_A": 2.55, "W_to_that_A": 2.59, "over_the_lowest_form_eV": {"r²SCAN": 0.39}}], "lowest_form_over_the_lowest_state_of_W_here_eV": {"r²SCAN": 1.48, "PBEsol": 1.69, "RPBE": 1.38}, "main_hops": [{"hop": 1, "between_forms": ["D", "D"], "atoms_that_move_A": [["W", 2.65]], "W_at_the_top": {"height_A": 0.98, "neighbours_A": {"Rh": [2.45, 2.46, 2.53, 2.54, 2.56, 2.62, 2.85, 2.99]}, "next_atom_beyond_those_A": 3.25, "Voronoi_volume_A3": 16.2, "Bader_charge_e": 1.19}, "top_over_its_two_ends_eV": {"r²SCAN": [1.01, 1.01]}, "top_over_the_lowest_form_eV": {"r²SCAN": 1.15}}, {"hop": 2, "between_forms": ["one that isn't listed", "one that isn't listed"], "atoms_that_move_A": [["W", 2.56]], "W_at_the_top": {"height_A": 1.69, "neighbours_A": {"Rh": [2.44, 2.44, 2.5, 2.5, 2.86, 2.87, 2.87, 2.89, 2.9]}, "next_atom_beyond_those_A": 3.38, "Voronoi_volume_A3": 16.4, "Bader_charge_e": 1.14}, "top_over_the_lowest_form_eV": {"r²SCAN": 2.12}}, {"hop": 3, "between_forms": ["E", "F"], "atoms_that_move_A": [["W", 2.56]], "W_at_the_top": {"height_A": 1.56, "neighbours_A": {"Rh": [2.41, 2.43, 2.45, 2.53, 2.59, 2.69]}, "next_atom_beyond_those_A": 3.14, "Voronoi_volume_A3": 16.4, "Bader_charge_e": 1.18}, "top_over_its_two_ends_eV": {"r²SCAN": [1.94, 1.74]}, "top_over_the_lowest_form_eV": {"r²SCAN": 2.13}}], "lowest_route_along_[1-10]": {"hops_in_a_repeat": 7, "repeat_A": {"[1-10]": 2.69, "[33-2]": 0.0}, "highest_hop": 1, "migration_barrier_eV": {"r²SCAN": 1.15, "PBEsol": 1.15, "RPBE": 1.09}}, "lowest_route_along_[33-2]": {"hops_in_a_repeat": 11, "repeat_A": {"[1-10]": 1.34, "[33-2]": 4.46}, "highest_hop": 3, "migration_barrier_eV": {"r²SCAN": 2.13, "PBEsol": 2.2, "RPBE": 2.01}}}, {"defect": "W as an interstitial, or on a site beside an interstitial Rh atom", "not_calculated": "The learned potential put this defect's forms, and any routes that it found, over 1 eV above another's."}], "result": {"in the perfect crystal": {"carried_in_r²SCAN_by": "W in place of Rh, with one Rh vacancy", "activation_energy_eV": {"r²SCAN": 4.17, "PBEsol": 4.44, "RPBE": 3.9}}, "along [1-10]": {"carried_in_r²SCAN_by": "W in place of Rh, with one Rh vacancy", "activation_energy_eV": {"r²SCAN": 2.63, "PBEsol": 2.84, "RPBE": 2.47}}, "along [33-2]": {"carried_in_r²SCAN_by": "W in place of Rh, with one Rh vacancy", "activation_energy_eV": {"r²SCAN": 3.61, "PBEsol": 3.89, "RPBE": 3.38}}, "segregation_energy_eV_negative_if_bound": {"r²SCAN": 0.0, "PBEsol": -0.01, "RPBE": 0.0}, "easiest_top_over_the_lowest_state_in_the_perfect_crystal_eV": {"r²SCAN": 2.63, "PBEsol": 2.83, "RPBE": 2.46}, "easiest_direction_less_the_perfect_crystal_eV": {"r²SCAN": -1.54, "PBEsol": -1.6, "RPBE": -1.44}, "agreement": "The methods agree on the sign. In r²SCAN, PBEsol and RPBE the activation energy is lower along the boundary. They span 0.16 eV, or 10% of the largest.", "with_the_segregation_energy_counted": {"about": "That difference plus the segregation energy is the change in the activation energy of the flux of W, while it's dilute and in equilibrium with the perfect crystal. A strongly bound one soon fills its sites, and then gains less.", "easiest_direction_less_the_perfect_crystal_eV": {"r²SCAN": -1.54, "PBEsol": -1.61, "RPBE": -1.44}, "agreement": "The methods agree on the sign. In r²SCAN, PBEsol and RPBE that flux has a lower activation energy along the boundary. They span 0.17 eV, or 11% of the largest."}, "log10_rates": {"about": "The common logarithm of (kT/h) exp(−E/kT), per second, with that activation energy as E. The prefactor is assumed, and entropies and correlation are left out, so it may be off by a few powers of ten.", "at_100_C": {"easiest direction": {"r²SCAN": -22.6, "PBEsol": -25.5, "RPBE": -20.5, "spread": 5.0}, "perfect crystal": {"r²SCAN": -43.4, "PBEsol": -47.1, "RPBE": -39.8, "spread": 7.3}}, "at_400_C": {"easiest direction": {"r²SCAN": -6.5, "PBEsol": -8.1, "RPBE": -5.3, "spread": 2.8}, "perfect crystal": {"r²SCAN": -18.1, "PBEsol": -20.1, "RPBE": -16.1, "spread": 4.0}}}}, "structures": {"of": "W in place of Rh, with one Rh vacancy, at the boundary, relaxed in r²SCAN", "cell_A": [[9.4061, 4.4566, 0.0], [0.0, 8.9132, 0.0], [0.0, 0.0, 27.7499]], "boundary_at_z_A": 13.87, "symbols": "Rh Rh Rh Rh Rh Rh Rh Rh Rh Rh Rh Rh Rh Rh Rh Rh Rh Rh Rh Rh Rh Rh Rh Rh Rh Rh Rh Rh Rh Rh Rh Rh Rh Rh Rh Rh Rh Rh Rh Rh Rh Rh Rh Rh Rh Rh Rh Rh Rh Rh Rh Rh Rh Rh Rh Rh Rh Rh Rh Rh Rh Rh Rh Rh Rh Rh Rh Rh Rh Rh Rh Rh Rh Rh Rh Rh Rh Rh Rh Rh Rh Rh Rh Rh Rh Rh Rh Rh Rh Rh Rh Rh Rh Rh Rh Rh Rh Rh Rh Rh Rh Rh Rh Rh Rh Rh Rh Rh Rh Rh Rh Rh Rh Rh Rh Rh Rh Rh Rh Rh Rh Rh Rh Rh Rh Rh Rh Rh Rh Rh Rh Rh Rh Rh Rh Rh Rh Rh Rh Rh Rh Rh Rh Rh Rh Rh Rh Rh Rh Rh Rh Rh Rh Rh Rh Rh Rh Rh Rh Rh Rh Rh Rh Rh Rh Rh W", "lowest_form_A": [[1.34, 3.24, 0.0], [2.69, 1.21, 1.27], [2.69, 1.21, 26.48], [2.69, 7.7, 0.0], [4.03, 5.67, 1.27], [4.03, 5.67, 26.48], [4.03, 12.15, 0.0], [5.38, 10.12, 1.27], [5.38, 10.12, 26.48], [5.38, 7.7, 0.0], [6.72, 5.67, 1.27], [6.72, 5.67, 26.48], [6.72, 12.15, 0.0], [8.06, 10.12, 1.27], [8.06, 10.12, 26.48], [8.06, 7.7, 0.0], [9.41, 5.67, 1.27], [9.41, 5.67, 26.48], [9.41, 12.15, 0.0], [10.75, 10.12, 1.27], [10.75, 10.12, 26.48], [2.68, 3.65, 2.33], [1.34, 1.63, 3.51], [1.34, 4.05, 4.65], [2.68, 2.03, 5.8], [1.34, 0.0, 6.95], [1.34, 2.44, 8.1], [2.69, 0.41, 9.24], [2.67, 2.83, 10.4], [1.34, 0.83, 11.57], [2.71, 1.22, 13.85], [1.34, 3.28, 15.1], [1.34, 0.82, 16.19], [2.69, 2.83, 17.39], [2.69, 0.41, 18.51], [1.34, 2.43, 19.66], [1.34, 0.0, 20.8], [2.68, 2.03, 21.96], [1.34, 4.05, 23.1], [1.34, 1.63, 24.24], [2.68, 3.65, 25.42], [4.03, 8.11, 2.33], [2.69, 6.09, 3.51], [2.68, 8.51, 4.65], [4.03, 6.48, 5.79], [2.69, 4.46, 6.94], [2.69, 6.89, 8.1], [4.03, 4.87, 9.24], [4.06, 7.32, 10.39], [2.7, 5.27, 11.58], [2.72, 7.7, 12.6], [4.04, 5.69, 13.87], [2.68, 7.71, 15.13], [2.69, 5.27, 16.2], [4.04, 7.3, 17.35], [4.04, 4.87, 18.51], [2.7, 6.89, 19.65], [2.69, 4.46, 20.81], [4.03, 6.48, 21.95], [2.68, 8.51, 23.1], [2.69, 6.09, 24.24], [4.03, 8.1, 25.42], [5.37, 12.56, 2.33], [4.03, 10.54, 3.51], [4.03, 12.96, 4.65], [5.37, 10.94, 5.79], [4.03, 8.92, 6.95], [4.04, 11.34, 8.07], [5.37, 9.34, 9.26], [5.37, 11.76, 10.39], [4.05, 9.7, 11.57], [4.01, 12.16, 12.62], [5.38, 10.14, 13.87], [4.03, 12.17, 15.14], [4.03, 9.73, 16.18], [5.38, 11.75, 17.37], [5.37, 9.32, 18.51], [4.03, 11.35, 19.66], [4.03, 8.92, 20.8], [5.37, 10.94, 21.95], [4.03, 12.97, 23.1], [4.03, 10.54, 24.24], [5.37, 12.56, 25.42], [6.72, 8.11, 2.33], [5.38, 6.09, 3.51], [5.37, 8.51, 4.65], [6.71, 6.48, 5.79], [5.37, 4.46, 6.94], [5.37, 6.89, 8.1], [6.71, 4.88, 9.24], [6.7, 7.31, 10.39], [5.37, 5.31, 11.58], [6.7, 5.7, 13.87], [5.36, 7.72, 15.01], [5.37, 5.29, 16.16], [6.7, 7.3, 17.35], [6.71, 4.87, 18.51], [5.37, 6.89, 19.65], [5.37, 4.46, 20.81], [6.72, 6.49, 21.95], [5.37, 8.51, 23.1], [5.37, 6.09, 24.24], [6.72, 8.11, 25.42], [8.06, 12.56, 2.33], [6.72, 10.54, 3.51], [6.72, 12.96, 4.65], [8.06, 10.94, 5.8], [6.71, 8.92, 6.94], [6.72, 11.34, 8.09], [8.06, 9.32, 9.24], [8.05, 11.77, 10.36], [6.7, 9.71, 11.56], [6.75, 12.17, 12.61], [8.05, 10.12, 13.86], [6.73, 12.16, 15.14], [6.71, 9.73, 16.18], [8.06, 11.75, 17.38], [8.06, 9.32, 18.51], [6.72, 11.35, 19.66], [6.72, 8.92, 20.81], [8.06, 10.94, 21.95], [6.72, 12.97, 23.1], [6.72, 10.54, 24.24], [8.06, 12.56, 25.42], [9.4, 8.11, 2.33], [8.06, 6.09, 3.51], [8.06, 8.51, 4.65], [9.4, 6.49, 5.81], [8.06, 4.46, 6.94], [8.04, 6.89, 8.07], [9.4, 4.86, 9.24], [9.41, 7.29, 10.39], [8.04, 5.29, 11.55], [8.03, 7.7, 12.62], [9.38, 5.68, 13.86], [8.05, 7.71, 15.14], [8.06, 5.27, 16.2], [9.4, 7.29, 17.39], [9.4, 4.86, 18.51], [8.05, 6.89, 19.65], [8.06, 4.46, 20.8], [9.4, 6.48, 21.95], [8.06, 8.51, 23.1], [8.06, 6.09, 24.24], [9.4, 8.11, 25.42], [10.75, 12.56, 2.33], [9.41, 10.54, 3.51], [9.41, 12.97, 4.65], [10.76, 10.94, 5.81], [9.4, 8.91, 6.95], [9.4, 11.34, 8.09], [10.76, 9.32, 9.24], [10.76, 11.72, 10.37], [9.41, 9.71, 11.57], [9.41, 12.17, 12.6], [10.75, 10.12, 13.86], [9.4, 12.16, 15.14], [9.4, 9.72, 16.2], [10.75, 11.75, 17.37], [10.75, 9.32, 18.51], [9.41, 11.35, 19.66], [9.4, 8.92, 20.8], [10.75, 10.94, 21.95], [9.4, 12.97, 23.1], [9.4, 10.54, 24.24], [10.75, 12.56, 25.42], [1.31, 3.25, 12.61]], "top_of_the_easiest_route_A": [[1.34, 3.24, 0.0], [2.69, 1.21, 1.27], [2.69, 1.21, 26.48], [2.69, 7.7, 0.0], [4.03, 5.67, 1.27], [4.03, 5.67, 26.48], [4.03, 12.15, 0.0], [5.38, 10.12, 1.27], [5.38, 10.12, 26.48], [5.38, 7.7, 0.0], [6.72, 5.67, 1.27], [6.72, 5.67, 26.48], [6.72, 12.15, 0.0], [8.06, 10.12, 1.27], [8.06, 10.12, 26.48], [8.06, 7.7, 0.0], [9.41, 5.67, 1.27], [9.41, 5.67, 26.48], [9.41, 12.15, 0.0], [10.75, 10.12, 1.27], [10.75, 10.12, 26.48], [2.68, 3.66, 2.33], [1.34, 1.64, 3.51], [1.33, 4.07, 4.65], [2.68, 2.04, 5.79], [1.34, 0.03, 6.94], [1.32, 2.46, 8.08], [2.68, 0.48, 9.25], [2.66, 2.91, 10.42], [1.34, 0.9, 11.59], [2.66, 1.12, 13.92], [1.35, 3.21, 14.91], [1.35, 0.78, 16.19], [2.7, 2.8, 17.35], [2.69, 0.37, 18.51], [1.36, 2.41, 19.64], [1.35, -0.02, 20.8], [2.69, 2.01, 21.95], [1.35, 4.04, 23.1], [1.34, 1.62, 24.24], [2.69, 3.64, 25.42], [4.03, 8.11, 2.33], [2.68, 6.1, 3.51], [2.68, 8.52, 4.65], [4.02, 6.5, 5.8], [2.68, 4.48, 6.94], [2.68, 6.92, 8.09], [4.03, 4.9, 9.23], [4.02, 7.35, 10.37], [2.66, 5.36, 11.43], [2.67, 7.74, 12.6], [4.03, 5.6, 13.82], [2.71, 7.61, 15.14], [2.7, 5.2, 16.18], [4.04, 7.25, 17.37], [4.04, 4.83, 18.5], [2.7, 6.86, 19.66], [2.69, 4.44, 20.8], [4.04, 6.46, 21.95], [2.69, 8.5, 23.1], [2.69, 6.08, 24.24], [4.03, 8.1, 25.42], [5.37, 12.57, 2.33], [4.03, 10.55, 3.51], [4.03, 12.98, 4.65], [5.36, 10.96, 5.8], [4.02, 8.94, 6.95], [4.02, 11.38, 8.09], [5.35, 9.36, 9.25], [5.34, 11.78, 10.39], [4.01, 9.86, 11.61], [5.4, 10.12, 13.88], [4.09, 12.12, 15.05], [4.04, 9.68, 16.2], [5.4, 11.71, 17.4], [5.39, 9.29, 18.51], [4.03, 11.32, 19.64], [4.04, 8.89, 20.8], [5.37, 10.92, 21.95], [4.04, 12.95, 23.1], [4.03, 10.53, 24.24], [5.38, 12.56, 25.42], [6.71, 8.11, 2.33], [5.37, 6.1, 3.51], [5.36, 8.52, 4.65], [6.71, 6.5, 5.8], [5.37, 4.48, 6.94], [5.36, 6.92, 8.09], [6.71, 4.88, 9.24], [6.7, 7.31, 10.38], [5.35, 5.25, 11.56], [5.35, 7.73, 12.62], [6.71, 5.65, 13.86], [5.39, 7.69, 15.14], [5.38, 5.24, 16.19], [6.73, 7.26, 17.37], [6.73, 4.83, 18.51], [5.39, 6.86, 19.66], [5.38, 4.43, 20.8], [6.73, 6.46, 21.95], [5.38, 8.49, 23.1], [5.38, 6.07, 24.24], [6.72, 8.1, 25.42], [8.06, 12.57, 2.33], [6.71, 10.55, 3.51], [6.71, 12.98, 4.65], [8.04, 10.96, 5.8], [6.7, 8.94, 6.94], [6.7, 11.37, 8.09], [8.04, 9.34, 9.24], [8.05, 11.77, 10.38], [6.69, 9.75, 11.55], [6.69, 12.17, 12.61], [8.07, 10.11, 13.86], [6.73, 12.13, 15.14], [6.74, 9.7, 16.2], [8.08, 11.71, 17.37], [8.08, 9.29, 18.51], [6.73, 11.32, 19.67], [6.73, 8.89, 20.81], [8.06, 10.92, 21.95], [6.72, 12.95, 23.1], [6.72, 10.53, 24.24], [8.06, 12.56, 25.42], [9.4, 8.11, 2.33], [8.06, 6.1, 3.51], [8.05, 8.53, 4.64], [9.4, 6.5, 5.79], [8.05, 4.48, 6.94], [8.05, 6.92, 8.09], [9.39, 4.91, 9.24], [9.41, 7.33, 10.39], [8.06, 5.3, 11.55], [8.07, 7.72, 12.6], [9.38, 5.66, 13.87], [8.08, 7.67, 15.12], [8.08, 5.24, 16.2], [9.42, 7.26, 17.37], [9.42, 4.83, 18.51], [8.07, 6.86, 19.66], [8.07, 4.43, 20.81], [9.42, 6.46, 21.95], [8.07, 8.5, 23.1], [8.06, 6.08, 24.24], [9.41, 8.1, 25.42], [10.74, 12.57, 2.33], [9.4, 10.55, 3.51], [9.4, 12.98, 4.65], [10.74, 10.96, 5.8], [9.39, 8.94, 6.94], [9.39, 11.38, 8.08], [10.72, 9.36, 9.22], [10.72, 11.83, 10.36], [9.39, 9.73, 11.54], [9.4, 12.18, 12.61], [10.76, 10.07, 13.81], [9.42, 12.13, 15.14], [9.44, 9.68, 16.16], [10.76, 11.7, 17.37], [10.76, 9.29, 18.5], [9.42, 11.32, 19.66], [9.42, 8.89, 20.8], [10.76, 10.92, 21.95], [9.41, 12.95, 23.1], [9.41, 10.53, 24.24], [10.75, 12.56, 25.42], [2.92, 3.42, 12.9]]}, "run_times": ["search for forms and paths on the learned potential PET-MAD, 12 runs (107 to 168 atoms): 2 to 2,381 s each on 8 vCPUs (AMD EPYC, Intel Xeon).", "search for forms and paths on the learned potential PET-MAD, 2 runs (167 to 169 atoms): 651 to 7,990 s each on 16 vCPUs (AMD EPYC).", "r²SCAN relaxations of forms, paths and saddles in the DFT code, 20 runs (167 to 168 atoms): 343 to 1,269 s each on 16 vCPUs (AMD EPYC, AMD EPYC 9755, Intel Xeon, Intel Xeon 6975P-C, Intel Xeon Platinum 8259CL, Intel Xeon Platinum 8488C).", "r²SCAN single point, with a search for lower electronic states, in the DFT code, 16 runs (107 to 168 atoms): 35 to 87 s each on one H100.", "PBEsol stresses of the perfect crystal, for its lattice, in the DFT code (1 atoms): 6 s on 16 vCPUs (AMD EPYC).", "PBEsol single point, with a search for lower electronic states, in the DFT code, 8 runs (167 to 168 atoms): 30 to 41 s each on one H100.", "RPBE stresses of the perfect crystal, for its lattice, in the DFT code (1 atoms): 5 s on 16 vCPUs (AMD EPYC).", "RPBE single point, with a search for lower electronic states, in the DFT code, 7 runs (167 to 168 atoms): 32 to 41 s each on one H100.", "r²SCAN single point, with a search for lower electronic states, in the DFT code, 2 runs (108 to 168 atoms): 39 to 84 s each on one H200.", "RPBE single point, with a search for lower electronic states, in the DFT code (168 atoms): 39 s on one H200.", "r²SCAN relaxations of forms, paths and saddles in the DFT code, 5 runs (107 to 108 atoms): 212 to 485 s each on 8 vCPUs (AMD EPYC, Intel Xeon).", "PBEsol single point, with a search for lower electronic states, in the DFT code, 5 runs (107 to 108 atoms): 139 to 406 s each on 8 vCPUs (AMD EPYC, AMD EPYC 9755, Intel Xeon, Intel Xeon 6975P-C).", "RPBE single point, with a search for lower electronic states, in the DFT code, 5 runs (107 to 108 atoms): 259 to 423 s each on 8 vCPUs (AMD EPYC, AMD EPYC 9755, Intel Xeon, Intel Xeon 6975P-C)."]}